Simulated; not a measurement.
{"reaction": "Mo(CO)5 + HI → MoHI(CO)5", "what": "Oxidative addition in the gas: the metal inserts into the I–H bond of HI.", "about": "One reaction of two uncharged molecules in the gas. The first is a precursor for atomic layer or chemical vapour deposition, a fragment of one or the product of its earlier exchanges, and the other a co-reactant, etchant, by-product or radical that it may meet. Such reactions run where doses overlap, and are only analogues of those on a surface. The reaction was listed by rule, so the same pair may react faster in another way, and its molecules may never have been made. Each is taken as a monomer, though some, such as BH3 and many of Al's, dimerise. Formulas show which atoms are joined, and no multiple bonds.", "method": {"program": "PySCF 2.15.1, in Gaussian basis sets with density fitting. Elements beyond Kr have scalar-relativistic core potentials, and lighter ones no relativity.", "search": "The learned potential OrbMol-v2 searched each molecule's shapes, conformers and spins. It sought the path from random guesses with the bonds half made, and by drawing the free molecules together, and followed each saddle down on both sides. Isomers of one complex are taken to interconvert freely.", "structures": "The lowest few forms of each molecule and the lowest path's saddles were relaxed in ωB97X-D3(BJ), in def2-TZVP with def2-SVP on C and H. So were that path's intermediates, and the reactants' complex and the deepest one where the potential binds them by over 34 kJ/mol, in one whole spin. That functional also gave the harmonic vibrations (by finite differences), the dipoles, the Mayer bond orders and the Hirshfeld charges, whose free atoms are spherical, spin-restricted Hartree–Fock ones. A structure that is marked as repeated is ωB97X-V's instead, as are its vibrations.", "energies": "Single points on those structures in def2-TZVPD, with no counterpoise correction. ωB97M-V is the main method, and each molecule has the spin that is lowest in it. Open shells are unrestricted, and so is a singlet saddle, pair's complex or molecule with a partly filled d shell, where ωB97X-D3(BJ) finds that lower. Those states were tested for stability only in that functional, from which the others start. The d⁰ molecules of Cr, Ru and Os were tested too, unless a doubt says otherwise, but are taken as open shells only where all four functionals prefer that by 8 kJ/mol or more, since exact exchange favours it. Other singlet molecules are restricted and untested. r²SCAN has no exact exchange, and usually puts barriers too low. Spin–orbit coupling is left out, but for the levels of free O, OH and halogen atoms, which are from separate first-order PBE0 runs in our DFT code.", "CCSD(T)": "On restricted Hartree–Fock orbitals with a frozen core, in def2-TZVPP, plus MP2's change on going to def2-QZVPP. It isn't extrapolated to a complete basis. Transition metals' outer s and p shells, and the d shells of Ga to Br and In to I, are correlated in these valence bases with no counterpoise correction, which overbinds their saddles and complexes (by up to 26 kJ/mol, or 39%, in a few tests in MP2).", "thermal_terms": "Ideal gases at 1 bar, of rigid rotors with unscaled harmonic vibrations, each in one conformer. The entropy of modes under about 100 cm⁻¹ is damped by Grimme's formula. All the methods share these terms.", "rates": "Transition-state theory from the free reactants over each saddle, with Eckart's tunnelling. That is in series with their meeting, as hard spheres 5 Å across, and with the products' parting, by detailed balance with such a meeting (or for a single product, with its falling apart at kT/h). They're forward rates, in the limit of high pressure, with any complex in a steady state. An error of 10 kJ/mol changes one eightfold at 300 °C. The shared entropies' error can be tenfold too, and isn't in the spread."}, "known_errors": ["Against measurements on small molecules, ωB97M-V missed three of our five marks. Its reaction enthalpies are off by 7 kJ/mol on average (8%) in 27 cases with no transition metal, which passed, and by 20 (24%) in 14 with one, which missed. Its 16 rates of abstraction are off threefold on average, which passed. Its 12 other rates are off twentyfold, and their changes between like cases by 106%, which missed. The worst are its only two of transition metals: Ti(NMe2)4 with NH3 is ten million times too slow, for no known reason, and Fe(CO)4 with H2, which changes spin, 20,000 times too fast. Its 20 activation energies are off by 7 kJ/mol (42%), which missed. In that order CCSD(T), which lacks that Ti case, is off by 6%, 16%, elevenfold, eightfold and 21%. Four more cases have no calculated rate. Nearly all the rates are of silanes and germanes, and none is of Mo, W, Ru, Rh or Ir, nor of an exchange between centres, a silylation, an addition to an oxo or a transfer of O.", "In 47 random cases with a rate, most of them small, a separate search from other random starts gave one over ten times higher in 1 (2%), by 300,000 times, and over ten times lower in 2.", "DFT refines only the potential's lowest saddle for a stage, unless that fails. "], "molecules": {"Mo(CO)5": {"spin": "singlet", "charges_e": ["Mo +0.27"], "dipole_D": 2.78, "symmetry_number": 4}, "HI": {"spin": "singlet", "reacting_bonds": ["I–H 1.61 Å, order 0.99"], "charges_e": ["I -0.06"], "dipole_D": 0.51, "symmetry_number": 1}, "MoHI(CO)5": {"spin": "singlet", "reacting_bonds": ["Mo–I 2.77 Å, order 1.00", "Mo–H 1.69 Å, order 0.70"], "charges_e": ["Mo +0.23"], "dipole_D": 2.88, "symmetry_number": 1}}, "the_parted_bond_in_the_product": "I–H 4.27 Å, order 0.00", "reaction_enthalpy_at_298_K_kJ_mol": {"ωB97M-V": -115.0, "PW6B95-D3(BJ)": -94.4, "PBE0-D3(BJ)": -97.7, "r²SCAN-D4": -89.2, "CCSD(T)": -115.2, "range": "26.0 kJ/mol, 25% of their mean size", "signs": "agree"}, "of_which_zero_point_kJ_mol": 7.3, "reaction_entropy_at_298_K_J_mol_K": -138.8, "ωB97M-V_reaction_free_energy_at_1_bar_kJ_mol": {"100 °C": -62.8, "200 °C": -48.4, "300 °C": -34.1, "400 °C": -19.8}, "rates": {"°C": [100, 200, 300, 400], "log10_rate_constant_cm3_per_molecule_and_s": {"ωB97M-V": [-9.6, -9.6, -9.5, -9.5], "PW6B95-D3(BJ)": [-9.6, -9.6, -9.5, -9.5], "PBE0-D3(BJ)": [-9.6, -9.6, -9.5, -9.5], "r²SCAN-D4": [-9.6, -9.6, -9.5, -9.5], "CCSD(T)": [-9.6, -9.6, -9.5, -9.5], "range": [0.0, 0.0, 0.0, 0.0]}, "ωB97M-V_log10_chance_per_collision": [0.0, 0.0, 0.0, 0.0], "ωB97M-V_limited_at_300_°C_by": "the reactants' meeting, so this is only a ceiling, and the need to line up can make the real rate far lower", "ωB97M-V_tunnelling_factor_at_the_highest_saddle": [1.0, 1.0, 1.0, 1.0]}, "doubts": ["A single product has to lose its energy in collisions, so at a reactor's low pressure the rate can be far lower, or the product may fall apart in another way.", "Some of these results are doubtful; see the notes after them."], "notes_on_the_results": {"doubts": ["On the potential the singlet saddle's descent towards the products stops in a strained form, about 20 kJ/mol over them. The way between the two wasn't sought, so the barrier may be higher.", "A stage of the singlet path has no saddle in DFT, and its rate takes that stage to be no bottleneck.", "Its highest saddle lies below the free reactants in electronic energy, where transition-state theory overstates the rate.", "The product's values are for its lowest isomer, whose new ligands are 145° apart. The path may end in a higher isomer that has them side by side, and no way between the two was sought."]}, "run_times": ["search over shapes, conformers and spins, with the learned potential OrbMol-v2, 3 runs (2 to 13 atoms): 7 to 72 s each on 4 vCPUs (AMD EPYC, Intel Xeon).", "ωB97X-D3(BJ) relaxations and vibrations, and single points in four functionals, in PySCF (11 atoms): 1,636 s on 8 vCPUs (AMD EPYC).", "ωB97X-D3(BJ) relaxations and vibrations, and single points in four functionals, in PySCF (2 atoms): 11 s on 4 vCPUs (AMD EPYC).", "ωB97X-D3(BJ) relaxations and vibrations, and single points in four functionals, in PySCF (13 atoms): 2,351 s on 16 vCPUs (AMD EPYC).", "search for a reaction's path, with the learned potential OrbMol-v2 (13 atoms): 245 s on 16 vCPUs (AMD EPYC).", "ωB97X-D3(BJ) single points along a path, and a saddle search from its top, in PySCF (13 atoms): 3,172 s on 16 vCPUs (Intel Xeon).", "ωB97X-V single points along a path, and a saddle search from its top, in PySCF (13 atoms): 10,871 s on 32 vCPUs (AMD EPYC).", "ωB97X-D3(BJ) saddle search and vibrations, and single points in four functionals, in PySCF (13 atoms): 5,023 s on 16 vCPUs (AMD EPYC).", "ωB97X-D3(BJ) relaxation of a complex, its vibrations, and single points in four functionals, in PySCF, 2 runs (13 atoms): 1,593 to 2,105 s each on 16 vCPUs (AMD EPYC, Intel Xeon).", "CCSD(T) in a triple-zeta basis, and MP2 in that and a quadruple-zeta one, in PySCF, 3 runs (11 to 13 atoms): 2,305 to 9,697 s each on 32 vCPUs (AMD EPYC).", "CCSD(T) in a triple-zeta basis, and MP2 in that and a quadruple-zeta one, in PySCF (2 atoms): 5 s on 4 vCPUs (AMD EPYC)."]}